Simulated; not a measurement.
{"formula": "Ca11InP9", "space_group": "Iba2", "property": "Bader charges", "method": {"name": "r²SCAN, with Bader's analysis of the density", "program": "our DFT code", "known_error": "In our tests on over 100 crystals, our DFT code's and VASP's mean charges of an element differed by 0.01 e in the median, and by about 0.3 e at most, in perchlorates, where our DFT code's match a calculation with all the electrons."}, "notes": ["Sites are numbered by element in the order of the structure's list, and are given only where an element's atoms differ by 0.05 e or more.", "A Bader charge is not an oxidation state: in a salt it's usually smaller, and in an alloy it also counts how the atoms share the space.", "Our own script averages the atoms' charges, and gives any maximum of the density on a bond between two like atoms of a non-metal or metalloid to those atoms.", "The remaining notes are on the crystal's structure and ground state.", "The gap in r²SCAN is typically 20 to 30% too narrow, by our tests."], "values": {"mean_charges_e": {"Ca": 1.41, "In": 0.59, "P": -1.79}, "charges_of_unlike_sites_e": {"P1": -2.06, "P2": -1.44, "P3": -1.81, "P4": -1.74, "P5": -2.03}, "mean_basin_volumes_Å3": {"Ca": 14.2, "In": 20.6, "P": 34.6}}, "structure": {"cell": {"a": 10.895, "b": 11.769, "c": 15.229}, "sites": [["Ca", "4a", 0, 0, 0], ["Ca", "8c", 0.0806, 0.2786, 0.0202], ["Ca", "8c", 0.0923, 0.2761, 0.335], ["Ca", "8c", 0.1576, 0.1881, 0.6758], ["Ca", "8c", 0.1817, 0.4483, 0.5479], ["Ca", "8c", 0.1845, 0.4487, 0.8065], ["In", "4a", 0, 0, 0.279], ["P", "4b", 0, 0.5, 0.4261], ["P", "8c", 0.0295, 0.4082, 0.1795], ["P", "8c", 0.135, 0.1224, 0.1736], ["P", "8c", 0.1451, 0.139, 0.8632], ["P", "8c", 0.1697, 0.1772, 0.4962]], "relaxed_in": "r²SCAN", "starting_structure": "a guess, made by putting other elements into another crystal's structure, and relaxing or resizing it with learned potentials"}, "ground_state": {"method": "r²SCAN", "program": "our DFT code", "energy_above_hull_meV_per_atom": 0, "magnetic_order": "none"}, "run_times": {"this_property": ["Our DFT code, r²SCAN single point with Bader charges (42 atoms, 48 k-points): 24 s on 16 vCPUs (AMD EPYC)."]}}